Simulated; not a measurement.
{"material": "amorphous As₁₇Si₉Se₃₉.₂Te₃₄.₈", "family": "chalcogenide glasses", "design": {"Ge": 0, "As": 17, "Sb": 0, "Si": 9, "Ga": 0, "chalcogens": {"Se": 53, "Te": 47}}, "nominal_atomic_percent": {"As": 17, "Si": 9, "Se": 39.22, "Te": 34.78}, "method": "One small cell of this glass, which a learned potential quenched from the melt. r²SCAN-D3 in the DFT code relaxed the atoms without spin, in a cell whose volume the potential had set, and HSE06 was run on the result. A gap lies between a cell's highest filled and lowest empty levels at Γ. The gap without tail states leaves about four orbitals per hundred atoms out of each band. The formation energy is from the elements' crystals, with no correction. The quench is many orders of magnitude faster than any real melt's, and the glass has no hydrogen or pores, so a deposited film may be denser or lighter. This composition may crystallise or unmix when it is really melted. In tests r²SCAN-D3 lowered the potential's resting cells by 20 to 75 meV/atom, so the potential's structures are approximate.", "check_against_measurements": "None of these values has been checked against measurements.", "atoms_in_the_cell": {"As": 14, "Se": 32, "Si": 7, "Te": 28}, "shows_crystalline_order": false, "formation_energy_ev_per_atom": -0.043, "r2scan_gap_ev": 0.606, "r2scan_gap_without_tail_states_ev": 1.237, "hse06_gap_ev": 0.85, "hse06_gap_without_tail_states_ev": 1.644, "relaxation": {"converged": true, "steps": 40, "energy_change_ev": -3.63, "largest_force_left_ev_per_angstrom": 0.059}, "structure_from_the_learned_potential": {"cubic_cell_side_angstrom": 13.896, "positions_angstrom": {"As": [[5.993, 7.991, 12.188], [12.798, 10.573, 6.322], [4.431, 1.036, 9.593], [4.088, 6.173, 9.992], [0.332, 0.481, 8.031], [6.323, 9.924, 13.767], [8.219, 7.027, 12.735], [10.652, 4.136, 11.744], [8.852, 7.306, 10.356], [9.638, 13.507, 4.265], [11.742, 5.147, 3.546], [0.647, 6.648, 9.438], [12.321, 0.064, 6.398], [2.314, 11.06, 1.787]], "Se": [[1.154, 1.84, 4.19], [2.101, 4.844, 10.138], [11.258, 12.063, 7.424], [1.207, 5.56, 3.39], [11.225, 5.007, 6.764], [12.117, 5.136, 1.116], [13.609, 12.626, 4.91], [9.333, 5.546, 3.491], [1.056, 6.797, 13.557], [0.699, 10.715, 7.964], [6.168, 11.614, 12.047], [7.609, 4.06, 0.861], [9.099, 12.011, 2.443], [2.796, 1.872, 11.202], [13.709, 2.852, 8.156], [13.047, 0.032, 10.091], [12.969, 3.361, 11.93], [7.565, 5.292, 9.847], [2.945, 10.0, 13.563], [7.744, 3.92, 6.415], [11.597, 8.565, 7.668], [10.267, 2.659, 9.81], [0.25, 12.153, 1.075], [3.342, 12.757, 9.608], [11.22, 6.227, 10.76], [1.652, 8.908, 2.731], [8.206, 7.391, 6.663], [3.741, 1.914, 7.457], [1.62, 3.281, 0.757], [6.16, 13.629, 13.297], [6.821, 9.0, 10.149], [12.231, 7.485, 4.105]], "Si": [[12.378, 6.96, 6.329], [9.218, 5.543, 5.764], [7.031, 5.697, 7.666], [12.495, 2.248, 9.999], [0.501, 5.228, 1.238], [2.119, 3.504, 2.99], [2.583, 8.056, 0.826]], "Te": [[5.407, 10.042, 3.733], [12.531, 10.297, 0.404], [9.597, 12.819, 11.272], [9.448, 1.792, 0.575], [6.619, 10.824, 6.262], [13.231, 10.192, 11.405], [10.632, 10.28, 10.635], [5.976, 3.663, 12.937], [2.578, 8.319, 10.066], [2.42, 13.342, 11.935], [4.576, 3.534, 3.624], [7.216, 1.453, 11.681], [4.546, 5.96, 7.374], [5.671, 12.483, 2.557], [0.942, 6.51, 6.808], [11.074, 10.458, 2.976], [2.477, 10.274, 6.171], [11.157, 13.656, 13.417], [4.612, 9.739, 7.86], [7.94, 0.749, 7.669], [7.219, 0.38, 4.982], [7.655, 12.147, 8.732], [10.558, 1.816, 3.093], [8.907, 9.326, 13.744], [3.222, 0.153, 3.702], [4.717, 6.698, 1.068], [3.53, 13.448, 6.399], [4.911, 6.286, 3.861]]}}, "structure_relaxed_by_dft": {"cubic_cell_side_angstrom": 13.896, "positions_angstrom": {"As": [[5.967, 8.282, 11.699], [12.636, 10.175, 6.691], [5.061, 0.973, 9.661], [4.093, 6.042, 9.93], [0.51, 13.702, 8.559], [6.601, 10.115, 13.302], [7.99, 6.993, 12.406], [10.788, 3.891, 11.752], [9.042, 6.919, 10.166], [9.083, 12.845, 4.309], [11.911, 5.179, 3.416], [0.644, 6.883, 9.405], [11.586, 13.635, 7.354], [2.204, 11.21, 1.526]], "Se": [[0.977, 2.42, 4.444], [1.966, 4.935, 10.047], [10.803, 11.368, 7.712], [1.327, 5.858, 3.198], [11.34, 4.812, 6.573], [12.142, 5.351, 1.019], [12.472, 13.448, 5.152], [9.514, 5.4, 3.327], [0.988, 6.926, 13.412], [0.643, 10.546, 8.146], [6.135, 11.691, 11.597], [8.063, 3.774, 0.631], [8.665, 11.54, 2.309], [3.812, 2.666, 11.056], [0.365, 2.241, 8.417], [12.958, 13.632, 10.508], [13.15, 3.343, 11.9], [7.674, 4.965, 9.678], [2.696, 10.109, 13.288], [7.724, 3.798, 6.095], [11.579, 8.277, 7.737], [10.613, 2.645, 9.671], [13.88, 12.125, 1.374], [2.52, 13.218, 9.956], [11.189, 6.113, 10.873], [1.916, 9.068, 2.61], [8.338, 7.181, 6.576], [5.05, 1.929, 7.625], [1.669, 3.37, 0.809], [6.01, 13.729, 12.787], [6.847, 9.111, 9.611], [12.404, 7.506, 4.109]], "Si": [[12.472, 6.8, 6.277], [9.31, 5.35, 5.596], [7.092, 5.502, 7.516], [12.765, 1.985, 10.1], [0.55, 5.345, 1.097], [2.174, 3.732, 3.056], [2.563, 8.173, 0.611]], "Te": [[5.099, 10.105, 4.158], [12.256, 10.226, 0.876], [9.775, 13.157, 11.731], [8.636, 1.436, 1.427], [6.683, 10.732, 6.275], [13.09, 9.937, 11.557], [10.561, 10.211, 10.8], [5.952, 3.234, 13.095], [2.732, 8.33, 10.119], [2.094, 0.924, 11.858], [4.661, 3.666, 3.517], [7.374, 1.493, 11.304], [4.635, 5.87, 7.339], [5.284, 12.672, 2.755], [1.002, 6.55, 6.814], [10.504, 9.89, 3.064], [2.388, 10.697, 6.138], [10.842, 0.875, 13.704], [4.674, 9.956, 8.177], [9.066, 0.678, 7.153], [6.77, 0.232, 4.485], [7.975, 12.919, 9.061], [10.757, 0.92, 3.681], [9.211, 9.204, 13.243], [2.794, 0.519, 3.949], [4.787, 6.916, 0.701], [3.363, 13.377, 6.447], [5.12, 6.413, 3.394]]}}, "run_times": ["a learned potential's quench at 0.5 K/ps in LAMMPS, 4 melts to a run, 4 runs (400 atoms): 4,495 to 5,050 s each on 4 vCPUs (AMD EPYC, Intel Xeon).", "a learned potential's quench of 6 small cells in LAMMPS (81 atoms): 195 s on 4 vCPUs (AMD EPYC).", "r²SCAN-D3 relaxation, 6 runs (80 to 83 atoms): 168 to 398 s each on 16 vCPUs (AMD EPYC).", "r²SCAN-D3 single point, 6 runs (80 to 83 atoms): 10 to 13 s each on 16 vCPUs (AMD EPYC).", "HSE06 single point, 6 runs (80 to 83 atoms): 26 to 148 s each on 16 vCPUs (AMD EPYC, Intel Xeon)."]}